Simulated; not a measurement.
{"material": "P4/mmm FePt(001) on Pa-3 PtP₂(100)", "family": "metals on semiconductors and insulators", "design": {"substrate": "PtP2", "film": "FePt", "fit": 1}, "method": "One abrupt interface between two stoichiometric slabs in vacuum, at 0 K, with the film strained to the substrate. Indices are on the axes of each space group's standard setting. Each crystal was relaxed beforehand in r²SCAN+rVV10 in VASP. The learned potential PET-MAD ranked its faces and endings, and with D3 chose the arrangement, and but for magnetic metals and some other magnets set the film's thinning and inner displacements and each slab's far face, which DFT holds as they are. r²SCAN+rVV10 in our DFT code (PAW, 480 eV, dipole correction) relaxed up to 6 Å on each side of the interface, and the same atoms of each slab alone, for up to three pairs of endings. The values are those of the pair with the highest work of separation less the cost of its two cuts, which is the potential's less what the bare slabs gain in DFT. The potential has no spin, so for each of a magnet's other endings its best pair was relaxed in the same way, however far behind it ranked there. They're ranked against single points of the first search's leading pair on that build, whose relaxed bare substrate they use where they share it. In that ranking the cuts' costs are from the bare slabs' DFT energies. Any lead of under 0.4 J/m² then counts as a tie, as does one against a further pair that rests on the cost of a slab whose two faces are unlike. Band edges are those of the unstrained bulk crystals in HSE06, plus any spin–orbit shift, lined up by the atoms' potentials in each slab's middle, and followed to the interface along any field there. The spin–orbit shifts of PtP₂ are HSE06's own, on that build. They're how far the whole zone's edges move, against the mean potential, when the coupling is turned on.", "check_against_measurements": {"summary": "The barriers were compared with published measurements on 249 pairs, whatever face was measured and with a pair's two barriers related by its measured gap, and were 0.45 eV off for electrons and 0.53 for holes (root mean square), with the largest misses on wide gaps. Their differences between two substrates under one metal beat predicting none, though for electrons only narrowly without the gaps of over 5 eV, but those between two metals on one substrate didn't: they were 0.44 eV off against 0.38, though 70% of those measured at 0.2 eV or more had the right sign. The works were compared with those of 62 pairs, mostly from liquid drops on ceramics or glass and then raised by 28% (the median by which the solid metals' calculated surface energies exceed their liquids' measured surface tensions), and were 0.76 J/m² too high on average, most of all on nitrides, SiC and diamond, and their differences were worse than predicting none (1.04 against 0.54 J/m²). The dipole is unchecked. Where two metals' barriers were calculated to differ by 0.65 eV or more, the measured difference was typically a third of that, so a ranking of metals is the calculation's, and may not hold in real contacts. The 25 electron barriers that were calculated at 0.6 eV or less, with 1.5 eV or more for holes, were 0.5 eV too low on average. About a fifth of the library was added after this comparison: most of its magnets, ordered alloys and semimetals, every crystal of over 24 atoms, and those with Pr, Nd or a noble gas. Eleven electron barriers with those metals, seven of them Cr's, were then 0.77 eV off, or 0.43 without Cr on BN, which was 2.2 eV too low. Three more were stopped unfinished.", "properties": {"electron barrier": {"bar": "missed, with an error in a change of substrate of 0.63 eV, against a bar of 0.40 and 1.31 for predicting no change", "least_change_taken_as_resolved": "0.65 eV"}, "hole barrier": {"bar": "missed, with an error in a change of substrate of 0.80 eV, against a bar of 0.40 and 1.71 for predicting no change", "least_change_taken_as_resolved": "0.8 eV"}}, "failed": {"a barrier's change between two metals on one substrate": "an error of 0.44 eV, against a bar of 0.40 and 0.38 for predicting no change", "work of separation": "an error in a change of 1.04 J/m², against a bar of 0.45 and 0.54 for predicting no change"}}, "known_limit": "Against measurements of liquid metals on crystals with a gap, this method's works of separation did worse than predicting no change. They are those of ideal, clean faces, and can be many times the measured ones, above all on diamond, SiC and nitrides.", "warnings": ["Nothing tests how far the two crystals would react in time, or whether this interface could be grown. Other faces, endings or oxygen contents can give very different values."], "caution": "Some of these results are doubtful; see the notes after them.", "substrate": {"formula": "PtP2", "space_group": "Pa-3", "lattice_lengths_A": [5.713, 5.713, 5.713], "face": "(100)", "cells_in_the_ending": 1, "outer_planes_before_relaxing": "P₂, Pt₂ at 0.6 Å, P₂ at 1.3 Å, P₂ at 2.9 Å", "on_the_relaxed_bare_face": "each element's outermost atom lies at a depth of 0.0 Å for P and 0.7 Å for Pt", "hse06_gap_eV": 1.72, "r2scan_rvv10_gap_without_spin_orbit_coupling_eV": 1.41, "spin_orbit_coupling_included": true, "bare_ionisation_energy_eV": 6.09, "bare_electron_affinity_eV": 4.36}, "film": {"formula": "FePt", "space_group": "P4/mmm", "lattice_lengths_A": [2.727, 2.727, 3.709], "face": "(001)", "cells_in_the_ending": 1, "outer_planes_before_relaxing": "Fe, Pt at 1.9 Å", "on_the_relaxed_bare_face": "each element's outermost atom lies at a depth of 0.0 Å for Fe and 1.8 Å for Pt", "note": "The lattice lengths are the unstrained crystal's, and the bare levels the strained film's.", "bare_work_function_eV": 4.18}, "fit": "4 cells of FePt(001) on 1 of PtP₂(100), with [010] along [010], in 32.6 Å² and 80 atoms; the film is strained by +4.7% and +4.7% in the plane and −5.2% along its normal", "values": {"electron_barrier_eV": 1.01, "hole_barrier_eV": 0.71, "work_of_separation_J_per_m2": 3.53, "shortest_distance_across_A": 2.28, "interface_dipole_eV": -1.19}, "standard_errors": {"work_of_separation_J_per_m2": 0.19, "electron_barrier_eV": 0.08, "hole_barrier_eV": 0.08, "interface_dipole_eV": 0.41, "shortest_distance_across_A": 0.01}, "definitions": {"electron_barrier_eV": "The substrate's conduction edge less the Fermi level.", "hole_barrier_eV": "The Fermi level less the substrate's valence edge.", "work_of_separation_J_per_m2": "The energy to part the interface into two relaxed slabs, with the film still strained.", "shortest_distance_across_A": "The shortest distance between an atom of the substrate and one of the film.", "interface_dipole_eV": "How far joining raises the film's levels against the substrate's, from where a common vacuum level puts them.", "standard_errors": "Rough allowances for tied endings, a field in a slab, charge in r²SCAN's bands or a semimetal's gap on the k-mesh. They aren't statistical, and leave out the method's own error."}, "search": ["the learned potential PET-MAD, with D3's dispersion, relaxed 32 placings of 2 pairs of endings, and has a work of separation of 5.05 J/m² for this one", "PtP₂ ends, before relaxing and in one cell of its face, in P₂, Pt₂ at 0.6 Å, P₂ at 1.3 Å, P₂ at 2.9 Å", "FePt ends, before relaxing and in one cell of its face, in Fe, Pt at 1.9 Å", "the potential has no spin, and was given Cr in place of Fe", "in the search, ferromagnetic FePt kept its bulk's structure throughout"], "other_endings": ["in the same functional, on the later build, with FePt ending in Pt, Fe at 1.9 Å, which ranks 0.29 J/m² behind: electron barrier 1.16 eV, hole barrier 0.56 eV, dipole −0.37 eV and work of separation 3.14 J/m², with a bare work function of 5.15 eV for FePt and Pt–P nearest across (its joined cell's furthest atom, of Pt, moved 0.17 Å; less sure, for a field in a slab and states deep in a bare slab's gap)"], "bonding": "shortest distance across 2.28 Å (Fe–P, the film's atom first); contacts within 1.17 times their covalent radii and 0.7 Å of both atoms' shortest: Fe–P 21.4 per nm² at 2.28–2.66 Å, Fe–Pt 12.3 per nm² at 2.64–3.09 Å", "structure": {"cell_A": [[5.713, 0.0, 0.0], [0.0, 5.713, 0.0], [0.0, 0.0, 48.0]], "symbols": "P P Pt Pt P P P P Pt Pt P P P P Pt Pt P P P P Pt Pt P P P P Pt Pt P P P P Pt Pt P P P P Pt Pt P P P P Pt Pt P P Pt Fe Pt Fe Pt Fe Pt Fe Pt Fe Pt Fe Pt Fe Pt Fe Pt Fe Pt Fe Pt Fe Pt Fe Pt Fe Pt Fe Pt Fe Pt Fe", "substrate_atoms": 48, "positions_from_the_learned_potential_A": [[3.55, 3.59, 6.55], [5.02, 0.73, 6.54], [5.67, 2.86, 7.22], [2.9, 0.0, 7.23], [2.22, 2.24, 7.65], [0.63, 5.1, 7.65], [3.49, 5.07, 9.37], [5.08, 2.22, 9.37], [0.0, 5.71, 9.98], [2.85, 2.85, 9.98], [2.22, 0.64, 10.59], [0.64, 3.49, 10.59], [3.48, 3.48, 12.19], [5.08, 0.63, 12.19], [0.0, 2.86, 12.82], [2.86, 0.0, 12.82], [2.23, 2.23, 13.45], [0.63, 5.08, 13.45], [3.48, 5.08, 15.05], [5.08, 2.23, 15.05], [0.0, 0.0, 15.68], [2.86, 2.86, 15.68], [2.23, 0.63, 16.3], [0.63, 3.48, 16.3], [3.48, 3.48, 17.91], [5.08, 0.63, 17.91], [0.0, 2.86, 18.53], [2.86, 0.0, 18.53], [2.23, 2.23, 19.16], [0.63, 5.08, 19.16], [3.48, 5.08, 20.76], [5.08, 2.23, 20.76], [0.0, 0.0, 21.39], [2.86, 2.86, 21.39], [2.23, 0.63, 22.02], [0.63, 3.48, 22.02], [3.47, 3.47, 23.62], [5.1, 0.61, 23.62], [5.7, 2.85, 24.23], [2.86, 5.71, 24.23], [2.21, 2.22, 24.92], [0.65, 5.08, 24.92], [3.54, 4.99, 26.39], [5.03, 2.13, 26.39], [5.67, 0.02, 27.11], [2.9, 2.87, 27.11], [2.74, 0.32, 28.05], [0.13, 3.17, 28.05], [2.86, 0.23, 41.46], [1.43, 1.66, 39.7], [2.86, 0.23, 37.94], [1.43, 1.66, 36.18], [2.86, 0.23, 34.43], [1.43, 1.66, 32.67], [2.86, 0.23, 30.91], [1.43, 1.66, 29.15], [0.01, 0.23, 41.46], [4.29, 1.66, 39.7], [0.01, 0.23, 37.94], [4.29, 1.66, 36.18], [0.01, 0.23, 34.43], [4.29, 1.66, 32.67], [0.01, 0.23, 30.91], [4.29, 1.66, 29.15], [2.86, 3.09, 41.46], [1.43, 4.52, 39.7], [2.86, 3.09, 37.94], [1.43, 4.52, 36.18], [2.86, 3.09, 34.43], [1.43, 4.52, 32.67], [2.86, 3.09, 30.91], [1.43, 4.52, 29.15], [0.01, 3.09, 41.46], [4.29, 4.52, 39.7], [0.01, 3.09, 37.94], [4.29, 4.52, 36.18], [0.01, 3.09, 34.43], [4.29, 4.52, 32.67], [0.01, 3.09, 30.91], [4.29, 4.52, 29.15]], "relaxed_positions_A": [[3.55, 3.59, 6.55], [5.02, 0.73, 6.54], [5.67, 2.86, 7.22], [2.9, 0.0, 7.23], [2.22, 2.24, 7.65], [0.63, 5.1, 7.65], [3.49, 5.07, 9.37], [5.08, 2.22, 9.37], [0.0, 5.71, 9.98], [2.85, 2.85, 9.98], [2.22, 0.64, 10.59], [0.64, 3.49, 10.59], [3.48, 3.48, 12.19], [5.08, 0.63, 12.19], [0.0, 2.86, 12.82], [2.86, 0.0, 12.82], [2.23, 2.23, 13.45], [0.63, 5.08, 13.45], [3.48, 5.08, 15.05], [5.08, 2.23, 15.05], [0.0, 0.0, 15.68], [2.86, 2.86, 15.68], [2.23, 0.63, 16.3], [0.63, 3.48, 16.3], [3.48, 3.48, 17.91], [5.08, 0.63, 17.91], [0.0, 2.86, 18.53], [2.86, 0.0, 18.53], [2.23, 2.23, 19.16], [0.63, 5.08, 19.16], [3.48, 5.08, 20.76], [5.08, 2.23, 20.76], [0.0, 0.0, 21.39], [2.86, 2.86, 21.39], [2.23, 0.63, 22.02], [0.63, 3.48, 22.02], [3.49, 3.49, 23.62], [5.09, 0.63, 23.62], [5.71, 2.86, 24.24], [2.87, 5.71, 24.23], [2.22, 2.23, 24.87], [0.65, 5.07, 24.86], [3.49, 5.11, 26.5], [5.08, 2.24, 26.53], [5.69, 0.03, 27.08], [2.86, 2.9, 27.09], [2.16, 0.68, 27.64], [0.62, 3.52, 27.84], [3.31, 0.66, 41.64], [1.89, 2.08, 39.89], [3.31, 0.66, 38.13], [1.89, 2.08, 36.37], [3.31, 0.66, 34.61], [1.9, 2.04, 32.84], [3.36, 0.67, 31.01], [1.87, 2.15, 29.46], [0.46, 0.66, 41.64], [4.74, 2.08, 39.89], [0.46, 0.66, 38.13], [4.74, 2.08, 36.37], [0.46, 0.66, 34.61], [4.74, 2.06, 32.86], [0.43, 0.66, 31.05], [4.82, 2.12, 29.18], [3.31, 3.51, 41.64], [1.89, 4.94, 39.89], [3.31, 3.51, 38.13], [1.89, 4.94, 36.37], [3.31, 3.51, 34.61], [1.9, 4.97, 32.83], [3.34, 3.51, 31.12], [1.92, 4.96, 29.4], [0.46, 3.51, 41.64], [4.74, 4.94, 39.89], [0.46, 3.51, 38.13], [4.74, 4.94, 36.37], [0.46, 3.51, 34.61], [4.73, 4.97, 32.86], [0.45, 3.52, 31.17], [4.64, 4.78, 29.3]], "largest_force_eV_per_A": 0.067}, "notes_on_the_results": {"warnings": ["Alone, the slab of PtP₂ has states deep in its gap, as a face that isn't fully reconstructed does. Its bare levels, the dipole and the work may therefore be far from a real surface's, and so may the line-up where the crystals hardly bond.", "Another arrangement ties with the reported one, so its values could have come first.", "The comparison with measurements had no search of the whole zone, and took every spin–orbit shift from r²SCAN, so it doesn't test how the edges of PtP₂ are found here."]}, "run_times": ["structure search with the learned potential PET-MAD and D3 (80 atoms): 137 s on 16 vCPUs (AMD EPYC).", "r²SCAN+rVV10 potentials and edges of a bulk crystal in our DFT code (12 atoms): 4 s on 16 vCPUs (AMD EPYC).", "HSE06 band edges of a bulk crystal in our DFT code (12 atoms): 7 s on 16 vCPUs (AMD EPYC).", "r²SCAN+rVV10 relaxation of a slab in our DFT code, 5 runs (32 to 80 atoms): 55 to 3,709 s each on 16 vCPUs (AMD EPYC, Intel Xeon).", "r²SCAN+rVV10 single point of a slab in our DFT code, 3 runs (32 to 80 atoms): 44 to 656 s each on 16 vCPUs (AMD EPYC, Intel Xeon).", "r²SCAN+rVV10 single point of a slab, with spin, in our DFT code, 2 runs (80 atoms): 234 to 482 s each on 32 vCPUs (AMD EPYC).", "r²SCAN+rVV10 single point of a slab in our DFT code (48 atoms): 66 s on 8 vCPUs (AMD EPYC).", "r²SCAN+rVV10 single point of a slab, with spin, in our DFT code, 2 runs (32 atoms): 91 to 503 s each on 8 vCPUs (AMD EPYC).", "potentials and band edges of a bulk crystal in our DFT code, in r²SCAN+rVV10 (12 atoms): 7 s on 16 vCPUs (Intel Xeon).", "r²SCAN+rVV10 relaxation of a slab in our DFT code (80 atoms): 3,612 s on 32 vCPUs (Intel Xeon).", "r²SCAN+rVV10 relaxation of a slab in our DFT code (32 atoms): 311 s on 16 vCPUs (AMD EPYC).", "energies of bare slabs, with their faces cut and relaxed, in the learned potential PET-MAD with D3 (32 atoms): 14 s on 4 vCPUs (AMD EPYC).", "HSE06 band edges of PtP₂, at listed points and over the zone, in our DFT code (12 atoms): 14 s on 16 vCPUs (AMD EPYC).", "HSE06 band edges of PtP₂ over the zone, without and with spin–orbit coupling, each started from r²SCAN, in our DFT code (12 atoms): 183 s on 16 vCPUs (Intel Xeon)."]}